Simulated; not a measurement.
{"property": "nucleation of a metal on a surface: a small cluster, flat against heaped", "metal": "Mo", "atoms": 5, "substrate": "monolayer 1T-HfS₂", "series": ["Mo clusters on monolayer 1T-HfS₂, by the number of atoms", "Clusters of 5 atoms on monolayer 1T-HfS₂, by the metal", "Clusters of 5 Mo atoms, by the substrate"], "slab": "It's one free-standing layer. Its cell has 48 atoms.", "method": "Plane-wave PAW DFT, with a dipole correction, a 2×2 k-mesh and 0.03 eV of Gaussian smearing, from which the energies are extrapolated to none. r²SCAN+rVV10 (cutoff 450 eV) chose the structures. PBEsol (420 eV) and rev-vdW-DF2 (420 eV) relaxed those again wherever they give a value, with no wider search. Each of these has its own lattice constant. In the DFT code each final energy had a search for lower electronic states with collinear spins, which doesn't try every magnetic order. There is no spin–orbit, zero-point or thermal term, and no vibrations were calculated. The free atom is in each method's lowest state, which needn't be the real atom's.", "search": "The learned potentials PET-MAD-S v1.6.0 and PET-OMat-S v1.0.0 (with D3) and a third one relaxed 490 random, grown and altered starts, and any that split or came within 4.3 Å of its periodic image was dropped. r²SCAN+rVV10 at 450 eV on a 1×1 k-mesh shifted off Γ began to relax 23 of their low structures, and went on with 6, of which 3 had the full settings. A potential also chose some of the relaxations' steps, but every structure here ends on DFT's own forces (at most 0.06 eV/Å, or 0.08 in the other relaxed methods).", "definitions": "A cluster is heaped if an atom sits on top of others, or stands over 1.2 Å above one and clearly further from the slab, so an upright one counts. Any other is called flat, and can be tilted, puckered or even three-dimensional. Either may be a saddle. One under which a bond of the slab has parted counts apart, as reacted. Reactions, alloying and defects weren't searched for. But for their difference, the energies are of the lower of flat and heaped, and a positive binding is a gain.", "known_errors": "This method missed our own marks against measurements. In r²SCAN+rVV10, dimers' binding on metals had a median error of 47% (0.09 eV; always guessing the measured median gives 34%), too strong in 6 of 14, with the right sign in 10 of 11 changes over 0.1 eV. Lone atoms' binding, nearly all on metals, had a median error of 26% (0.53 eV; always guessing the measured median gives 15%), too strong in 21 of 26, with the right sign in 48 of 62 changes over 0.1 eV. Whether the flat cluster of six is the lower gave the observed wetting in 50 of 59 pairs, and wrongly said 'wets' in 9 and 'does not wet' in 0, while guessing that metals alone are wetted gets 50. No nitride, silica or passivated face was among these. A search of twice the effort from another seed, on 25 random pairs of this sort, ended over 0.1 eV lower for 8 of 129 structures and as much higher for 1 (by at most 1.2 eV, or 11% of that one's binding against free atoms). It found 6 forms that the first hadn't, and missed 3. With a denser mesh (and a metal one layer thicker) or a wider sheet, the binding per atom of 12 clusters of four against free atoms moved by at most 0.09 eV (2%). Heaped less flat moved by at most 0.11 eV (10% of its mean size), but for one case whose new search missed the lowest heap, by 2.0 eV.", "doubts": ["Some of these results are doubtful; see the notes after them."], "note": "Its flat form's atoms differ in height by 1.7 Å, so that form isn't a level layer.", "energies_eV": {"heaped less flat, for the whole cluster (positive if flat is lower)": {"r²SCAN+rVV10": -0.07, "PBEsol": 0.14, "rev-vdW-DF2": -0.2}, "binding per atom, against lone adatoms": {"r²SCAN+rVV10": 0.4, "PBEsol": 0.29, "rev-vdW-DF2": 0.4}, "binding of the last atom, against a lone adatom": {"r²SCAN+rVV10": 0.32, "PBEsol": 0.16, "rev-vdW-DF2": 0.3}, "energy per atom over the bulk metal": {"r²SCAN+rVV10": 2.51, "PBEsol": 2.19, "rev-vdW-DF2": 2.27}, "binding per atom, against free atoms": {"r²SCAN+rVV10": 3.48, "PBEsol": 4.93, "rev-vdW-DF2": 4.49}, "binding against two clusters, of 3 and 2 atoms": {"r²SCAN+rVV10": 2.35, "PBEsol": 2.61, "rev-vdW-DF2": 2.45}}, "agreement_on_the_sign": {"heaped less flat, for the whole cluster (positive if flat is lower)": "the methods disagree", "binding per atom, against lone adatoms": "all 3 methods agree"}, "reacted_over_the_lowest_intact_in_r²SCAN+rVV10_eV": -2.14, "structures_in_r²SCAN+rVV10": {"surface_cell_ang": [[14.53, 0.0], [7.27, 12.59]], "flat": {"shape": "three-dimensional", "raised_atoms": 0, "distances_between_neighbours_ang": [2.4, 2.4, 2.43, 2.54, 2.54, 2.98], "each_atom's_nearest_in_the_slab_ang": ["S 2.26, S 2.43, S 2.50", "S 2.61", "S 2.14, S 2.38, S 2.38", "S 2.26, S 2.43, S 2.50", "S 2.49, S 2.49, Hf 2.85"], "heights_over_the_clean_slab's_highest_atom_but_H_ang": [1.05, 2.59, 0.86, 1.05, 1.52], "largest_move_of_a_slab_atom_but_H_ang": 0.27, "bader_charge_e": 2.22, "atoms'_Hirshfeld_moments_muB": [0.0, 0.0, 0.0, 0.0, 0.0], "moment_of_the_cell_muB": 0.0, "highest_filled_and_lowest_empty_level_on_the_mesh_from_the_vacuum_eV": [-4.5, -4.13], "binding_within_the_cluster_lifted_off_and_frozen_eV": 8.13, "binding_of_that_frozen_cluster_to_the_slab_eV": 9.18, "distance_to_its_periodic_image_ang": 10.8, "atoms_from_its_middle_ang": ["Mo -1.17 1.39 -0.36", "Mo 0.11 0.07 1.18", "Mo 2.22 1.28 -0.55", "Mo 0.62 -1.71 -0.36", "Mo -1.78 -1.03 0.10"], "nearest_slab_atoms_ang": ["S 0.51 0.29 -1.39", "S 2.37 3.53 -1.33", "S 4.24 0.29 -1.33", "S 2.47 -2.89 -1.42", "S -1.27 3.58 -1.43", "S -1.30 -3.05 -1.26", "S -3.29 0.40 -1.26", "Hf -1.29 -0.75 -2.69", "Hf 0.64 2.38 -2.88", "Hf 2.38 -0.63 -2.88", "Hf 4.18 2.41 -2.80", "Hf 0.55 -3.86 -2.89", "Hf -3.07 2.41 -2.89"]}, "heaped": {"shape": "three-dimensional", "raised_atoms": 2, "distances_between_neighbours_ang": [2.2, 2.31, 2.45, 2.46, 2.73, 2.73, 2.78, 2.89, 2.89], "each_atom's_nearest_in_the_slab_ang": ["S 2.37, S 2.37, S 2.67", "S 3.08", "S 2.33, S 2.43, S 2.60", "S 3.77", "S 2.33, S 2.43, S 2.60"], "heights_over_the_clean_slab's_highest_atom_but_H_ang": [0.94, 2.94, 1.05, 3.09, 1.05], "largest_move_of_a_slab_atom_but_H_ang": 0.41, "bader_charge_e": 1.83, "atoms'_Hirshfeld_moments_muB": [0.0, 0.0, 0.0, 0.0, 0.0], "moment_of_the_cell_muB": 0.0, "highest_filled_and_lowest_empty_level_on_the_mesh_from_the_vacuum_eV": [-4.12, -3.92], "binding_within_the_cluster_lifted_off_and_frozen_eV": 9.7, "binding_of_that_frozen_cluster_to_the_slab_eV": 7.68, "distance_to_its_periodic_image_ang": 11.8, "atoms_from_its_middle_ang": ["Mo -1.49 -0.86 -0.87", "Mo 1.15 0.66 1.13", "Mo -0.15 1.52 -0.77", "Mo -0.75 -0.43 1.28", "Mo 1.24 -0.89 -0.77"], "nearest_slab_atoms_ang": ["S 1.87 1.08 -1.83", "S -0.17 -2.61 -1.75", "S -2.35 1.16 -1.75", "S -0.21 3.94 -1.71", "S 3.31 -2.15 -1.71", "S -3.70 -2.14 -1.67", "Hf -0.15 -0.09 -3.22"]}, "reacted": {"shape": "three-dimensional", "distances_between_neighbours_ang": [2.34, 2.4, 2.53, 2.58, 2.6, 2.83, 2.93, 2.98, 3.12], "each_atom's_nearest_in_the_slab_ang": ["S 2.51, S 2.60, S 2.62, Hf 2.73", "S 2.39, S 2.41, S 2.51", "S 2.35, S 2.39", "S 2.43, S 2.50, S 2.58", "S 2.36"], "heights_over_the_clean_slab's_highest_atom_but_H_ang": [-0.16, 0.65, 0.67, 0.8, 2.06], "slab_bonds_parted": {"Hf–S": 4}, "largest_move_of_a_slab_atom_but_H_ang": 2.9, "bader_charge_e": 1.96, "atoms'_Hirshfeld_moments_muB": [0.0, 0.0, 0.0, 0.0, 0.0], "moment_of_the_cell_muB": 0.0, "highest_filled_and_lowest_empty_level_on_the_mesh_from_the_vacuum_eV": [-4.61, -4.34], "distance_to_its_periodic_image_ang": 10.8, "atoms_from_its_middle_ang": ["Mo 1.15 0.24 -0.97", "Mo -1.56 0.19 -0.15", "Mo -0.04 2.31 -0.14", "Mo -0.06 -2.31 0.00", "Mo 0.51 -0.42 1.25"], "nearest_slab_atoms_ang": ["S -2.28 2.36 -0.86", "S -1.60 -1.41 1.65", "S 2.32 2.39 -0.41", "S 1.68 -3.91 -0.84", "S -3.75 -0.81 -0.86", "S -1.85 -3.99 -0.78", "S 3.47 -0.94 -0.91", "S 1.63 0.27 -3.54", "Hf -0.58 1.40 -2.74", "S -0.15 5.09 -0.67", "Hf -1.75 -1.79 -2.24", "Hf 1.75 -2.07 -2.61", "Hf 3.68 1.21 -2.32", "Hf 1.71 4.23 -2.20", "Hf -3.77 1.17 -2.52"]}}, "lone_adatom": {"binding_against_the_free_atom_eV": {"r²SCAN+rVV10": 3.08, "PBEsol": 4.63, "rev-vdW-DF2": 4.08}, "in_r²SCAN+rVV10": {"each_atom's_nearest_in_the_slab_ang": ["S 2.32, S 2.33, S 2.33"], "heights_over_the_clean_slab's_highest_atom_but_H_ang": [0.75], "largest_move_of_a_slab_atom_but_H_ang": 0.17, "bader_charge_e": 0.68, "atoms'_Hirshfeld_moments_muB": [0.0], "moment_of_the_cell_muB": 0.0, "highest_filled_and_lowest_empty_level_on_the_mesh_from_the_vacuum_eV": [-5.76, -4.69]}}, "free_atom's_unpaired_electrons": {"r²SCAN+rVV10": 6.0, "PBEsol": 6.0, "rev-vdW-DF2": 6.0, "HSE06+D3(BJ)": 6.0}, "bulk_metal_cohesive_energy_eV": {"r²SCAN+rVV10": 5.99, "PBEsol": 7.12, "rev-vdW-DF2": 6.76}, "clean_slab_in_r²SCAN+rVV10": {"band_edges_from_the_vacuum_on_a_3x3_mesh_through_Gamma_eV": [-6.71, -5.08]}, "other_runs": "Those of the lone adatom, the clean slab and the other references are in this pair's record of two atoms, and each smaller cluster's in its own.", "notes_on_the_results": {"doubts": ["With 2, 3, 4 and 5 Mo a reacted structure lies lower in r²SCAN+rVV10, so the intact ones that the energies use are only metastable.", "The program questioned the state or energy of the heaped cluster of 4 in HSE06+D3(BJ) (changed_filling, unconfirmed_state)."]}, "run_times": ["relaxations with a learned potential, and not DFT, 5 runs (53 atoms): 1 to 27 s each on one shared H100.", "search for a cluster's structures on the learned potential PET-MAD-S v1.6.0 (53 atoms): 252 s on 8 vCPUs (AMD EPYC).", "search for a cluster's structures on the learned potential PET-OMat-S v1.0.0 (53 atoms): 283 s on 8 vCPUs (Intel Xeon).", "r²SCAN+rVV10 points of a first look at a cluster, in the DFT code, 12 runs (53 atoms): 324 to 744 s each on 8 vCPUs (AMD EPYC, AMD EPYC 9755, Intel Xeon).", "r²SCAN+rVV10 points of a first look at a cluster (first steps chosen on PET-OMat-S v1.0.0, corrected to them), in the DFT code, 6 runs (53 atoms): 459 to 734 s each on 8 vCPUs (AMD EPYC, AMD EPYC 9755, Intel Xeon).", "r²SCAN+rVV10 points of a first look at a cluster (first steps chosen on PET-MAD-S v1.6.0, corrected to them), in the DFT code, 5 runs (53 atoms): 311 to 925 s each on 8 vCPUs (AMD EPYC, AMD EPYC 9755, Intel Xeon).", "r²SCAN+rVV10 points that relax a cluster (first steps chosen on PET-OMat-S v1.0.0, corrected to them), in the DFT code, 2 runs (53 atoms): 422 to 480 s each on 8 vCPUs (AMD EPYC 9755, Intel Xeon).", "r²SCAN+rVV10 points that relax a cluster, in the DFT code, 2 runs (53 atoms): 229 to 357 s each on 8 vCPUs (AMD EPYC, Intel Xeon).", "r²SCAN+rVV10 points that relax a cluster (first steps chosen on PET-MAD-S v1.6.0, corrected to them), in the DFT code, 2 runs (53 atoms): 293 to 383 s each on 8 vCPUs (AMD EPYC).", "r²SCAN+rVV10 points that relax a cluster, with the search for lower states (first steps chosen on PET-OMat-S v1.0.0, corrected to them), in the DFT code (53 atoms): 860 s on 16 vCPUs (Intel Xeon).", "r²SCAN+rVV10 points that relax a cluster, with the search for lower states, in the DFT code, 2 runs (53 atoms): 532 to 901 s each on 16 vCPUs (Intel Xeon).", "PBEsol points that relax a cluster, with the search for lower states (first steps chosen on PET-OMat-S v1.0.0, corrected to them), in the DFT code (53 atoms): 236 s on 16 vCPUs (AMD EPYC).", "rev-vdW-DF2 points that relax a cluster, with the search for lower states (first steps chosen on PET-OMat-S v1.0.0, corrected to them), in the DFT code (53 atoms): 511 s on 16 vCPUs (Intel Xeon).", "r²SCAN+rVV10 single points of a cluster lifted off its slab, with the search for lower states, in the DFT code, 2 runs (5 atoms): 395 to 742 s each on 8 vCPUs (Intel Xeon).", "PBEsol points that relax a cluster, with the search for lower states, in the DFT code (53 atoms): 240 s on 16 vCPUs (Intel Xeon).", "rev-vdW-DF2 points that relax a cluster, with the search for lower states, in the DFT code (53 atoms): 277 s on 16 vCPUs (Intel Xeon)."]}